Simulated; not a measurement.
{"formula": "Fr2CaBr4", "space_group": "I4/mmm", "property": "relaxed structure and formation energy", "method": {"name": "r²SCAN+rVV10", "program": "dft", "known_error": "On compounds with a large volume per atom in our tests, it missed measured formation enthalpies by 0.06 eV per atom and volumes by 1.7% on average."}, "notes": ["A learned potential took the relaxation's first steps, and DFT finished it. No distortion of lower symmetry was looked for, except any that an order of spins or orbitals brings, so the crystal may be unstable against one.", "The values with spin–orbit coupling rest on a further run, with no atom moved. All the others leave it out.", "The hull is built from a list of measured and predicted phases of these elements, in the same method. Most of those were relaxed by a learned potential and then loosely by DFT, which in a few left the potential's cell as it was.", "A label such as Br1 counts that element's sites, in the structure's order.", "The formation energy is relative to bcc Fr (a calculated form, as the solid has never been made), fcc Ca and solid Br₂.", "Our list of phases has no other structure of this formula, so none was compared.", "Nearly all the compounds of Fr from which the hull is built are copies of like elements' compounds, so a missing competing phase is likelier than usual.", "Francium has no stable isotope, so this crystal is radioactive.", "The gap of a halide in r²SCAN+rVV10 is typically 25 to 35% too narrow, by our tests.", "With spin–orbit coupling a gap in r²SCAN+rVV10 is usually too narrow, so it needn't be nearer the real one than the gap without."], "structure": {"cell": {"a": 5.635, "c": 18.223}, "sites": [["Fr", "4e", 0, 0, 0.3574], ["Ca", "2a", 0, 0, 0], ["Br", "4c", 0, 0.5, 0], ["Br", "4e", 0, 0, 0.158]], "relaxed_in": "r²SCAN+rVV10", "before_relaxation": {"source": "a guess, made by putting other elements into another crystal's structure, with its cell estimated from like compounds, by learned potentials and a fit to DFT's volumes", "space_group": "I4/mmm", "cell": {"a": 5.752, "c": 18.39}, "sites": [["Fr", "4e", 0, 0, 0.3591], ["Ca", "2a", 0, 0, 0], ["Br", "4c", 0, 0.5, 0], ["Br", "4e", 0, 0, 0.1595]]}}, "values": {"formation_energy_eV_per_atom": -2.16, "energy_above_hull_meV_per_atom": 9, "band_gap_eV": 4.71, "gap_is_direct": false, "least_direct_gap_eV": 4.8, "density_g_per_cm3": 4.63, "volume_Å3_per_atom": 41.33, "magnetic_order": "none", "formation_energy_with_spin_orbit_eV_per_atom": -2.156, "band_gap_with_spin_orbit_eV": 4.6, "least_direct_gap_with_spin_orbit_eV": 4.6, "dimensions_of_bonding": 3, "is_polar": false, "nearest_neighbours_Å": {"Ca–Br": 2.82, "Fr–Br": 3.63}, "neighbours": {"Fr": "9 Br (1 at 3.63, 4 at 3.83 and 4 at 3.99 Å)", "Ca": "6 Br (4 at 2.82 and 2 at 2.88 Å) [CaBr₆ octahedron]", "Br1": "2 Ca at 2.82 Å (180° apart) and 4 Fr at 3.83 Å", "Br2": "1 Ca at 2.88 Å and 5 Fr (1 at 3.63 and 4 at 3.99 Å)"}, "lowest_mixture_of_other_formulas": [{"formula": "FrCaBr3", "space_group": "Pm-3m", "share_of_atoms": 0.714, "formation_energy_eV_per_atom": -2.239, "structure_is_by_analogy": true}, {"formula": "FrBr", "space_group": "Pm-3m", "share_of_atoms": 0.286, "formation_energy_eV_per_atom": -1.992, "structure_is_by_analogy": true}], "energy_above_that_mixture_meV_per_atom": 9}, "notes_on_the_results": {"notes": ["Through its 6 Br, Ca shares corners with 4 Ca (Ca–Br–Ca 180°). That count leaves out Fr.", "The relaxed crystal is itself among the listed phases, one built by analogy with a form of Cs₂CaBr₄.", "No moments survive from a start with parallel spins.", "The band gap is indirect, from the zone-boundary point k = (0.5, 0.5, 0) to Γ. The least direct gap lies at Γ. Here k is in the reciprocal axes of the conventional cell."]}, "run_times": {"relaxation_and_ground_state": ["The learned potential PET-MAD, first guess at the structure, which DFT may not use (7 atoms): 16 s on 4 vCPUs (AMD EPYC).", "r²SCAN+rVV10 single point, 2 runs (7 atoms, 32 k-points): 23 s and 45 s (spin-polarised) on 4 vCPUs (Intel Xeon).", "r²SCAN+rVV10 relaxation (7 atoms, 32 k-points, 7 steps): 2.5 min on 4 vCPUs (Intel Xeon).", "r²SCAN+rVV10 relaxation (7 atoms, 147 k-points, 2 steps): 10 s on 16 vCPUs (AMD EPYC).", "r²SCAN+rVV10 single point with band energies, 2 runs (7 atoms, 32 k-points): 23 s (bands at 21 k-points) and 28 s (bands at 50 k-points) on 4 vCPUs (Intel Xeon).", "r²SCAN+rVV10+SOC single point with band energies, 2 runs (7 atoms, 32 k-points): 29 s (bands at 10 k-points) and 39 s (with a search for the band edges over many further k-points) on 16 vCPUs.", "Together these used 40 vCPU-minutes."]}}